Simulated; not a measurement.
{"series": "Paramagnetic pairs with a vacancy of Si in orthorhombic Si₂N₂O, at the charge 0", "what_changes": "its partner (a small v is a vacancy)", "about": "These values are gathered from the members' own records, and the series may have further members that aren't given here. A pair of members is compared in the methods that have both. The methods disagree on it if two put it in opposite orders, each by more than any stated margin, and it's otherwise too close to tell if one is within that margin. Signs are counted likewise. A percentage is null where the mean size is within the margin. Agreement between methods doesn't show that they're right.", "quantities": [{"quantity": "the principal hyperfine coupling of ¹⁴N, for the shell and along the axis where it's largest in HSE06, in MHz", "methods_and_checks": ["These are calculated by DFT in VASP, in HSE06, a dielectric-dependent PBE0, r²SCAN and PBEsol, all at HSE06's static structure, with no spin–orbit coupling. Even in the hybrids, a small isotropic part can be off by tens of per cent or more for that reason, as each record's tests on radicals show. Each cell has one k-point. For the same spin density a coupling goes as 1/S. Against measured couplings, HSE06's median error in size was 7% for nuclei other than transition-metal guests' own, which passed our check, and 39% for those, which missed it: d³ and d⁵ ions were too small, and the d⁷ and d⁸ ions of Co, Ni and Cu too large."], "members": [{"member": "O_N, S = 1/2", "HSE06": 85.5, "DD-PBE0": 89.6, "r²SCAN": 98.0, "PBEsol": 65.4}, {"member": "v_N, S = 1/2", "HSE06": 103.0, "DD-PBE0": 105.0, "r²SCAN": 127.0, "PBEsol": 87.5}, {"member": "v_O, S = 1", "note": "another state is close", "HSE06": 59.7, "DD-PBE0": 61.6, "r²SCAN": 68.9, "PBEsol": 48.8}], "agreement": {"margin": 1.0, "all methods": {"on_each_member's_sign": {"agree": 3, "disagree": 0}, "on_each_pair's_order": {"agree": 3, "disagree": 0}}, "DD-PBE0 against HSE06": {"on_each_member's_sign": {"agree": 3, "disagree": 0}, "on_each_pair's_order": {"agree": 3, "disagree": 0}, "mean_difference": 2.67, "mean_absolute_difference_as_percent_of_the_mean_size": 3.2, "mean_absolute_difference_in_changes_between_members_as_percent_of_their_mean_size": 5.1}, "r²SCAN against HSE06": {"on_each_member's_sign": {"agree": 3, "disagree": 0}, "on_each_pair's_order": {"agree": 3, "disagree": 0}, "mean_difference": 15.2, "mean_absolute_difference_as_percent_of_the_mean_size": 18.4, "mean_absolute_difference_in_changes_between_members_as_percent_of_their_mean_size": 34.2}, "PBEsol against HSE06": {"on_each_member's_sign": {"agree": 3, "disagree": 0}, "on_each_pair's_order": {"agree": 3, "disagree": 0}, "mean_difference": -15.5, "mean_absolute_difference_as_percent_of_the_mean_size": 18.7, "mean_absolute_difference_in_changes_between_members_as_percent_of_their_mean_size": 21.2}}}, {"quantity": "the principal hyperfine coupling of ¹⁷O, for the shell and along the axis where it's largest in HSE06, in MHz", "methods_and_checks": ["These are calculated by DFT in VASP, in HSE06, a dielectric-dependent PBE0, r²SCAN and PBEsol, all at HSE06's static structure, with no spin–orbit coupling. Even in the hybrids, a small isotropic part can be off by tens of per cent or more for that reason, as each record's tests on radicals show. Each cell has one k-point. For the same spin density a coupling goes as 1/S. Against measured couplings, HSE06's median error in size was 7% for nuclei other than transition-metal guests' own, which passed our check, and 39% for those, which missed it: d³ and d⁵ ions were too small, and the d⁷ and d⁸ ions of Co, Ni and Cu too large."], "members": [{"member": "O_N, S = 1/2", "HSE06": -22.9, "DD-PBE0": -22.3, "r²SCAN": -25.9, "PBEsol": -25.9}, {"member": "v_N, S = 1/2", "HSE06": -22.5, "DD-PBE0": -22.4, "r²SCAN": -26.3, "PBEsol": -23.5}, {"member": "v_O, S = 1", "note": "another state is close", "HSE06": -4.46, "DD-PBE0": -4.6, "r²SCAN": -4.74, "PBEsol": -3.91}], "agreement": {"margin": 1.0, "all methods": {"on_each_member's_sign": {"agree": 3, "disagree": 0}, "on_each_pair's_order": {"agree": 2, "disagree": 0, "too_close_to_tell": 1}}, "DD-PBE0 against HSE06": {"on_each_member's_sign": {"agree": 3, "disagree": 0}, "on_each_pair's_order": {"agree": 2, "disagree": 0, "too_close_to_tell": 1}, "mean_difference": 0.187, "mean_absolute_difference_as_percent_of_the_mean_size": 1.7, "mean_absolute_difference_in_changes_between_members_as_percent_of_their_mean_size": 4.0}, "r²SCAN against HSE06": {"on_each_member's_sign": {"agree": 3, "disagree": 0}, "on_each_pair's_order": {"agree": 2, "disagree": 0, "too_close_to_tell": 1}, "mean_difference": -2.36, "mean_absolute_difference_as_percent_of_the_mean_size": 14.2, "mean_absolute_difference_in_changes_between_members_as_percent_of_their_mean_size": 19.1}, "PBEsol against HSE06": {"on_each_member's_sign": {"agree": 3, "disagree": 0}, "on_each_pair's_order": {"agree": 2, "disagree": 0, "too_close_to_tell": 1}, "mean_difference": -1.15, "mean_absolute_difference_as_percent_of_the_mean_size": 9.1, "mean_absolute_difference_in_changes_between_members_as_percent_of_their_mean_size": 19.3}}}, {"quantity": "the principal hyperfine coupling of ²⁹Si, for the shell and along the axis where it's largest in HSE06, in MHz", "methods_and_checks": ["These are calculated by DFT in VASP, in HSE06, a dielectric-dependent PBE0, r²SCAN and PBEsol, all at HSE06's static structure, with no spin–orbit coupling. Even in the hybrids, a small isotropic part can be off by tens of per cent or more for that reason, as each record's tests on radicals show. Each cell has one k-point. For the same spin density a coupling goes as 1/S. Against measured couplings, HSE06's median error in size was 7% for nuclei other than transition-metal guests' own, which passed our check, and 39% for those, which missed it: d³ and d⁵ ions were too small, and the d⁷ and d⁸ ions of Co, Ni and Cu too large."], "members": [{"member": "O_N, S = 1/2", "HSE06": -33.1, "DD-PBE0": -32.2, "r²SCAN": -35.6, "PBEsol": -37.1}, {"member": "v_N, S = 1/2", "HSE06": 32.2, "DD-PBE0": 33.1, "r²SCAN": 33.6, "PBEsol": 28.9}, {"member": "v_O, S = 1", "note": "another state is close", "HSE06": 17.9, "DD-PBE0": 18.8, "r²SCAN": 18.0, "PBEsol": 14.9}], "agreement": {"margin": 1.0, "all methods": {"on_each_member's_sign": {"agree": 3, "disagree": 0}, "on_each_pair's_order": {"agree": 3, "disagree": 0}}, "DD-PBE0 against HSE06": {"on_each_member's_sign": {"agree": 3, "disagree": 0}, "on_each_pair's_order": {"agree": 3, "disagree": 0}, "mean_difference": 0.9, "mean_absolute_difference_as_percent_of_the_mean_size": 3.2, "mean_absolute_difference_in_changes_between_members_as_percent_of_their_mean_size": 0.0}, "r²SCAN against HSE06": {"on_each_member's_sign": {"agree": 3, "disagree": 0}, "on_each_pair's_order": {"agree": 3, "disagree": 0}, "mean_difference": -0.333, "mean_absolute_difference_as_percent_of_the_mean_size": 4.8, "mean_absolute_difference_in_changes_between_members_as_percent_of_their_mean_size": 6.0}, "PBEsol against HSE06": {"on_each_member's_sign": {"agree": 3, "disagree": 0}, "on_each_pair's_order": {"agree": 3, "disagree": 0}, "mean_difference": -3.43, "mean_absolute_difference_as_percent_of_the_mean_size": 12.4, "mean_absolute_difference_in_changes_between_members_as_percent_of_their_mean_size": 1.5}}}]}